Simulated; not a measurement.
{"series": "Wet etching by H₂O₂ with NH₃, as an oxidant, with 3 further water molecules: Si–Si bonds of a centre with F in cages cut from silicon", "what_changes": "the site", "about": "These values are gathered from the members' own records, and the series may have further members that aren't given here. A pair of members is compared in the methods that have both. The methods disagree on it if two put it in opposite orders, each by more than any stated margin, and it's otherwise too close to tell if one is within that margin. Signs are counted likewise. A percentage is null where the mean size is within the margin. Agreement between methods doesn't show that they're right.", "quantities": [{"quantity": "the free-energy barrier at 25 °C, in kJ/mol, as the largest rise from the separate reactants, their complex or an intermediate", "methods_and_checks": ["Each cluster is a free molecule, whose name gives the bond that breaks after a dash, or as atoms 1 and 2 of its SMILES, and one step's rate isn't a film's etch rate. The functionals' values are def2-TZVPD single points by PySCF 2.15.1, in SMD water unless another continuum is named, on B3LYP-D4's structures, which a learned potential proposed, and with B3LYP-D4's vibrations. Any CCSD(T) is Psi4 1.11's DLPNO, with MP2's correction to the basis limit and ωB97M-V's solvation. The separate reactants are the cluster alone, and the etchant with its waters, each at 1 mol/L but for water, which is pure. Every method's barrier is along the path whose top is the lowest found by ωB97M-V, though it may start from a minimum beside that path, and every method's highest free energy is on that same path, which needn't be the lowest by the other methods. These calculations missed their check against measurements. ωB97M-V's barriers are 13 kJ/mol (17%) off on average for molecules in water, and order 49 of 53 clearly different pairs rightly, but its differences are about as far off as the measured ones are large. Against films' etch rates it's 27 kJ/mol (30%) off for Si, Ge and their compounds, and 44 (54%) too low for metals' oxides. It orders only 24 of 35 clear pairs of films rightly, and wrongly makes nitride faster than silica in dilute HF, and Ge slower than Si in H₂O₂.", "In our oxidations by peroxides, ωB97M-V is on average 14 kJ/mol (about 12% of the barrier) above CCSD(T) at 100 highest saddles whose O–O is over 1.7 Å, by up to 49, but on average level with it at 292 shorter ones. So a barrier with a long O–O is probably too high, and its choice between two mechanisms with unlike O–O lengths is unreliable.", "The products' complex is the lowest oxidised form that was found, which may lie further steps beyond the last saddle.", "The etchant's parts start together, and the cost of bringing them together from a dilute bath is left out."], "members": [{"member": "SiF–Si at a corner of a ten-atom cage cut from silicon and capped with H, as on a (111) face", "note": "Oxidation in several steps. Its zero leaves out the coming together of NH₃ and H₂O₂ from a dilute bath, whose free energy is +3 kJ/mol by ωB97M-V at 1 mol/L, from three waters round each.", "ωB97M-V": 40.9, "PBE0-D3(BJ)": 39.1, "r²SCAN-D4": 34.3, "LC-ωPBE-D3(BJ)": 55.4, "ωB97M-V in C-PCM": 49.7}, {"member": "SiF₂–Si on an edge of a ten-atom cage cut from silicon and capped with H, as on a (100) face", "note": "Oxidation in several steps. Its zero leaves out the coming together of NH₃ and H₂O₂ from a dilute bath, whose free energy is +3 kJ/mol by ωB97M-V at 1 mol/L, from three waters round each.", "ωB97M-V": 29.7, "PBE0-D3(BJ)": 40.3, "r²SCAN-D4": 32.2, "LC-ωPBE-D3(BJ)": 35.5, "ωB97M-V in C-PCM": 37.3}], "agreement": {"margin": 4.0, "all methods": {"on_each_member's_sign": {"agree": 2, "disagree": 0}, "on_each_pair's_order": {"agree": 0, "disagree": 0, "too_close_to_tell": 1}}, "PBE0-D3(BJ) against ωB97M-V": {"on_each_member's_sign": {"agree": 2, "disagree": 0}, "on_each_pair's_order": {"agree": 0, "disagree": 0, "too_close_to_tell": 1}, "mean_difference": 4.4, "mean_absolute_difference_as_percent_of_the_mean_size": 17.6, "mean_absolute_difference_in_changes_between_members_as_percent_of_their_mean_size": 110.7}, "r²SCAN-D4 against ωB97M-V": {"on_each_member's_sign": {"agree": 2, "disagree": 0}, "on_each_pair's_order": {"agree": 0, "disagree": 0, "too_close_to_tell": 1}, "mean_difference": -2.05, "mean_absolute_difference_as_percent_of_the_mean_size": 12.9, "mean_absolute_difference_in_changes_between_members_as_percent_of_their_mean_size": 81.3}, "LC-ωPBE-D3(BJ) against ωB97M-V": {"on_each_member's_sign": {"agree": 2, "disagree": 0}, "on_each_pair's_order": {"agree": 1, "disagree": 0}, "mean_difference": 10.2, "mean_absolute_difference_as_percent_of_the_mean_size": 28.8, "mean_absolute_difference_in_changes_between_members_as_percent_of_their_mean_size": 77.7}, "ωB97M-V in C-PCM against ωB97M-V": {"on_each_member's_sign": {"agree": 2, "disagree": 0}, "on_each_pair's_order": {"agree": 1, "disagree": 0}, "mean_difference": 8.2, "mean_absolute_difference_as_percent_of_the_mean_size": 23.2, "mean_absolute_difference_in_changes_between_members_as_percent_of_their_mean_size": 10.7}}}, {"quantity": "the path's highest free energy above the separate reactants at 25 °C, in kJ/mol", "methods_and_checks": ["Each cluster is a free molecule, whose name gives the bond that breaks after a dash, or as atoms 1 and 2 of its SMILES, and one step's rate isn't a film's etch rate. The functionals' values are def2-TZVPD single points by PySCF 2.15.1, in SMD water unless another continuum is named, on B3LYP-D4's structures, which a learned potential proposed, and with B3LYP-D4's vibrations. Any CCSD(T) is Psi4 1.11's DLPNO, with MP2's correction to the basis limit and ωB97M-V's solvation. The separate reactants are the cluster alone, and the etchant with its waters, each at 1 mol/L but for water, which is pure. Every method's barrier is along the path whose top is the lowest found by ωB97M-V, though it may start from a minimum beside that path, and every method's highest free energy is on that same path, which needn't be the lowest by the other methods. These calculations missed their check against measurements. ωB97M-V's barriers are 13 kJ/mol (17%) off on average for molecules in water, and order 49 of 53 clearly different pairs rightly, but its differences are about as far off as the measured ones are large. Against films' etch rates it's 27 kJ/mol (30%) off for Si, Ge and their compounds, and 44 (54%) too low for metals' oxides. It orders only 24 of 35 clear pairs of films rightly, and wrongly makes nitride faster than silica in dilute HF, and Ge slower than Si in H₂O₂.", "In our oxidations by peroxides, ωB97M-V is on average 14 kJ/mol (about 12% of the barrier) above CCSD(T) at 100 highest saddles whose O–O is over 1.7 Å, by up to 49, but on average level with it at 292 shorter ones. So a barrier with a long O–O is probably too high, and its choice between two mechanisms with unlike O–O lengths is unreliable.", "The products' complex is the lowest oxidised form that was found, which may lie further steps beyond the last saddle.", "The etchant's parts start together, and the cost of bringing them together from a dilute bath is left out."], "members": [{"member": "SiF–Si at a corner of a ten-atom cage cut from silicon and capped with H, as on a (111) face", "ωB97M-V": 40.9, "PBE0-D3(BJ)": 39.1, "r²SCAN-D4": 34.3, "LC-ωPBE-D3(BJ)": 55.4, "ωB97M-V in C-PCM": 49.7}, {"member": "SiF₂–Si on an edge of a ten-atom cage cut from silicon and capped with H, as on a (100) face", "ωB97M-V": 29.7, "PBE0-D3(BJ)": 40.3, "r²SCAN-D4": 32.2, "LC-ωPBE-D3(BJ)": 35.5, "ωB97M-V in C-PCM": 37.3}], "agreement": {"margin": 4.0, "all methods": {"on_each_member's_sign": {"agree": 2, "disagree": 0}, "on_each_pair's_order": {"agree": 0, "disagree": 0, "too_close_to_tell": 1}}, "PBE0-D3(BJ) against ωB97M-V": {"on_each_member's_sign": {"agree": 2, "disagree": 0}, "on_each_pair's_order": {"agree": 0, "disagree": 0, "too_close_to_tell": 1}, "mean_difference": 4.4, "mean_absolute_difference_as_percent_of_the_mean_size": 17.6, "mean_absolute_difference_in_changes_between_members_as_percent_of_their_mean_size": 110.7}, "r²SCAN-D4 against ωB97M-V": {"on_each_member's_sign": {"agree": 2, "disagree": 0}, "on_each_pair's_order": {"agree": 0, "disagree": 0, "too_close_to_tell": 1}, "mean_difference": -2.05, "mean_absolute_difference_as_percent_of_the_mean_size": 12.9, "mean_absolute_difference_in_changes_between_members_as_percent_of_their_mean_size": 81.3}, "LC-ωPBE-D3(BJ) against ωB97M-V": {"on_each_member's_sign": {"agree": 2, "disagree": 0}, "on_each_pair's_order": {"agree": 1, "disagree": 0}, "mean_difference": 10.2, "mean_absolute_difference_as_percent_of_the_mean_size": 28.8, "mean_absolute_difference_in_changes_between_members_as_percent_of_their_mean_size": 77.7}, "ωB97M-V in C-PCM against ωB97M-V": {"on_each_member's_sign": {"agree": 2, "disagree": 0}, "on_each_pair's_order": {"agree": 1, "disagree": 0}, "mean_difference": 8.2, "mean_absolute_difference_as_percent_of_the_mean_size": 23.2, "mean_absolute_difference_in_changes_between_members_as_percent_of_their_mean_size": 10.7}}}]}